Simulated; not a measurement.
{"material": "R-3m GeSb₂Te₄(0001) on Fm-3m MgO(100)", "family": "junctions of semiconductors and insulators", "design": {"substrate": "MgO", "film": "GeSb2Te4", "fit": 1}, "method": "One abrupt interface between two stoichiometric slabs in vacuum, at 0 K, with the film strained to the substrate. Indices are on the axes of each space group's standard setting. Each crystal was relaxed beforehand in r²SCAN+rVV10 in VASP. The learned potential PET-MAD ranked its faces and endings, and with D3 chose the arrangement, and but for magnetic metals and some other magnets set the film's thinning and inner displacements and each slab's far face, which DFT holds as they are. r²SCAN+rVV10 in our DFT code (PAW, 480 eV, dipole correction) relaxed up to 6 Å on each side of the interface, and the same atoms of each slab alone, for up to three pairs of endings. The values are those of the pair with the highest work of separation less the cost of its two cuts, which is the potential's less what the bare slabs gain in DFT. Band edges are those of the unstrained bulk crystals in HSE06, plus any spin–orbit shift, lined up by the atoms' potentials in each slab's middle, and followed to the interface along any field there. The spin–orbit shifts of GeSb₂Te₄ are HSE06's own, on that build. They're how far the whole zone's edges move, against the mean potential, when the coupling is turned on.", "check_against_measurements": {"summary": "The valence offsets were compared with published measurements on 103 pairs, whatever face was measured, and the conduction offsets on 40, many of them derived from measured gaps. They were 0.91 and 0.93 eV off (root mean square). Half of the valence offsets were within 0.38 eV, but 19 missed by over 1 eV, and the worst by 3.9 eV. Sorted afterwards, those with a face that is said to be made neutral by a partly filled plane, or with a warning of a field, did no better than predicting no change, and those with a gap of over 6 eV were about 1.2 eV off. The work and the dipole are unchecked. About a fifth of the library was added after this comparison: most of its magnets, ordered alloys and semimetals, every crystal of over 24 atoms, and those with Pr, Nd or a noble gas.", "properties": {"valence offset": {"bar": "missed, with a mean error in a change of 0.92 eV, against a bar of 0.35 and 1.76 for predicting no change", "least_change_taken_as_resolved": "0.95 eV"}, "conduction offset": {"bar": "missed, with a mean error in a change of 0.70 eV, against a bar of 0.35 and 1.42 for predicting no change", "least_change_taken_as_resolved": "0.95 eV"}}}, "known_limit": "Our DFT code often warns that a k-mesh, which is shifted off Γ, lacks the crystal's symmetry. For 107 bulk crystals with that warning, the HSE06 gaps were within 0.1 eV of VASP's. Its effect on the slabs is untested.", "warnings": ["GeSb₂Te₄ is a small ordered cell, which stands for a crystal whose mixed atoms are usually disordered. Its gap and band edges may differ from a random one's by a few tenths of an eV.", "Nothing tests how far the two crystals would react in time, or whether this interface could be grown. Other faces, endings or oxygen contents can give very different values."], "caution": "Some of these results are doubtful; see the notes after them.", "substrate": {"formula": "MgO", "space_group": "Fm-3m", "lattice_lengths_A": [4.185, 4.185, 4.185], "face": "(100)", "cells_in_the_ending": 1, "outer_planes_before_relaxing": "MgO, MgO at 2.1 Å", "on_the_relaxed_bare_face": "each element's outermost atom lies at a depth of 0.0 Å for O and 0.0 Å for Mg", "hse06_gap_eV": 6.69, "r2scan_rvv10_gap_without_spin_orbit_coupling_eV": 5.78, "spin_orbit_coupling_included": false, "bare_ionisation_energy_eV": 6.3, "bare_electron_affinity_eV": -0.39}, "film": {"formula": "GeSb2Te4", "space_group": "R-3m", "lattice_lengths_A": [4.26, 4.26, 41.25], "face": "(0001)", "cells_in_the_ending": 1, "outer_planes_before_relaxing": "Te, Sb at 1.7 Å", "on_the_relaxed_bare_face": "each element's outermost atom lies at a depth of 0.0 Å for Te, 1.7 Å for Sb and 5.4 Å for Ge", "note": "The lattice lengths are the unstrained crystal's, and the bare levels the strained film's.", "hse06_gap_eV": 0.12, "r2scan_rvv10_gap_without_spin_orbit_coupling_eV": 0.31, "spin_orbit_coupling_included": true, "bare_ionisation_energy_eV": 4.61, "bare_electron_affinity_eV": 4.48}, "fit": "5 cells of GeSb₂Te₄(0001) on 9 of MgO(100), with [1-210] along [001], in 78.8 Å² and 232 atoms; the film is strained by +2.1% and −1.8% in the plane and −0.1% along its normal", "values": {"valence_offset_eV": 1.82, "conduction_offset_eV": -4.75, "work_of_separation_J_per_m2": 0.32, "shortest_distance_across_A": 3.41, "interface_dipole_eV": 0.12, "alignment": "straddling (type I), with the lower conduction edge in GeSb₂Te₄ and the higher valence edge in GeSb₂Te₄"}, "standard_errors": {}, "definitions": {"valence_offset_eV": "The film's valence edge less the substrate's.", "conduction_offset_eV": "The film's conduction edge less the substrate's.", "work_of_separation_J_per_m2": "The energy to part the interface into two relaxed slabs, with the film still strained.", "shortest_distance_across_A": "The shortest distance between an atom of the substrate and one of the film.", "interface_dipole_eV": "How far joining raises the film's levels against the substrate's, from where a common vacuum level puts them."}, "search": ["the learned potential PET-MAD, with D3's dispersion, relaxed 32 placings, and has a work of separation of 0.51 J/m² for this one", "MgO ends, before relaxing and in one cell of its face, in MgO, MgO at 2.1 Å", "GeSb₂Te₄ ends, before relaxing and in one cell of its face, in Te, Sb at 1.7 Å"], "other_endings": [], "bonding": "shortest distance across 3.41 Å (Te–Mg, the film's atom first); contacts within 1.17 times their covalent radii and 0.7 Å of both atoms' shortest: none", "structure": {"cell_A": [[2.959, 2.959, 0.0], [-14.795, 11.836, 0.0], [0.0, 0.0, 57.6]], "symbols": "Mg O Mg O Mg O Mg O Mg O Mg O Mg O Mg O Mg O Mg O Mg O Mg O Mg O Mg O Mg O Mg O Mg O Mg O Mg O Mg O Mg O Mg O Mg O Mg O Mg O Mg O Mg O Mg O Mg O Mg O Mg O Mg O Mg O Mg O Mg O Mg O Mg O Mg O Mg O Mg O Mg O Mg O Mg O Mg O Mg O Mg O Mg O Mg O Mg O Mg O Mg O Mg O Mg O Mg O Mg O Mg O Mg O Mg O Mg O Mg O Mg O Mg O Mg O Mg O Mg O Mg O Mg O Mg O Mg O Mg O Mg O Mg O Mg O Mg O Mg O Mg O Mg O Mg O Mg O Mg O Mg O Te Sb Te Ge Te Sb Te Te Sb Te Ge Te Sb Te Te Sb Te Ge Te Sb Te Te Sb Te Ge Te Sb Te Te Sb Te Ge Te Sb Te Te Sb Te Ge Te Sb Te Te Sb Te Ge Te Sb Te Te Sb Te Ge Te Sb Te Te Sb Te Ge Te Sb Te Te Sb Te Ge Te Sb Te", "substrate_atoms": 162, "positions_from_the_learned_potential_A": [[-11.84, 11.84, 6.59], [-10.36, 13.32, 6.57], [-10.36, 13.32, 8.68], [-11.84, 11.84, 8.7], [-11.84, 11.84, 10.77], [-10.36, 13.32, 10.79], [-10.36, 13.32, 12.87], [0.0, 0.0, 12.87], [-11.84, 11.84, 14.97], [-10.36, 13.32, 14.97], [-10.36, 13.32, 17.06], [-8.88, 11.84, 17.06], [-11.84, 11.84, 19.17], [-10.36, 13.31, 19.13], [-10.36, 13.31, 21.26], [-11.84, 11.83, 21.22], [-11.84, 11.83, 23.38], [-10.37, 13.3, 23.32], [-8.88, 8.88, 6.59], [-7.4, 10.36, 6.57], [-7.4, 10.36, 8.68], [-8.88, 8.88, 8.7], [-8.88, 8.88, 10.77], [-7.4, 10.36, 10.79], [-7.4, 10.36, 12.87], [-8.88, 11.84, 12.87], [-8.88, 8.88, 14.97], [-7.4, 10.36, 14.97], [-7.4, 10.36, 17.06], [-5.92, 8.88, 17.06], [-8.87, 8.88, 19.17], [-7.39, 10.36, 19.13], [-7.39, 10.36, 21.26], [-8.87, 8.88, 21.22], [-8.87, 8.89, 23.37], [-7.38, 10.37, 23.32], [-8.88, 11.84, 6.59], [-10.36, 10.36, 6.57], [-10.36, 10.36, 8.68], [-8.88, 11.84, 8.7], [-8.88, 11.84, 10.77], [-10.36, 10.36, 10.79], [-10.36, 10.36, 12.87], [-11.84, 11.84, 12.87], [-8.88, 11.84, 14.97], [-10.36, 10.36, 14.97], [-10.36, 10.36, 17.06], [-8.88, 8.88, 17.06], [-8.88, 11.84, 19.17], [-10.36, 10.36, 19.13], [-10.36, 10.36, 21.26], [-8.88, 11.84, 21.22], [-8.88, 11.83, 23.35], [-10.36, 10.36, 23.33], [-5.92, 5.92, 6.59], [-4.44, 7.4, 6.57], [-4.44, 7.4, 8.68], [-5.92, 5.92, 8.7], [-5.92, 5.92, 10.77], [-4.44, 7.4, 10.79], [-4.44, 7.4, 12.87], [-5.92, 8.88, 12.87], [-5.92, 5.92, 14.97], [-4.44, 7.4, 14.97], [-4.44, 7.4, 17.06], [-2.96, 5.92, 17.06], [-5.92, 5.92, 19.17], [-4.44, 7.4, 19.13], [-4.44, 7.39, 21.26], [-5.92, 5.92, 21.23], [-5.92, 5.91, 23.37], [-4.44, 7.38, 23.33], [-5.92, 8.88, 6.59], [-7.4, 7.4, 6.57], [-7.4, 7.4, 8.68], [-5.92, 8.88, 8.7], [-5.92, 8.88, 10.77], [-7.4, 7.4, 10.79], [-7.4, 7.4, 12.87], [-8.88, 8.88, 12.87], [-5.92, 8.88, 14.97], [-7.4, 7.4, 14.97], [-7.4, 7.4, 17.06], [-5.92, 5.92, 17.06], [-5.92, 8.88, 19.17], [-7.4, 7.4, 19.13], [-7.4, 7.4, 21.26], [-5.91, 8.88, 21.22], [-5.91, 8.88, 23.36], [-7.39, 7.41, 23.33], [-2.96, 2.96, 6.59], [-1.48, 4.44, 6.57], [-1.48, 4.44, 8.68], [-2.96, 2.96, 8.7], [-2.96, 2.96, 10.77], [-1.48, 4.44, 10.79], [-1.48, 4.44, 12.87], [-2.96, 5.92, 12.87], [-2.96, 2.96, 14.97], [-1.48, 4.44, 14.97], [-1.48, 4.44, 17.06], [-0.0, 2.96, 17.06], [-2.96, 2.96, 19.17], [-1.48, 4.44, 19.13], [-1.48, 4.44, 21.26], [-2.96, 2.96, 21.22], [-2.95, 2.96, 23.35], [-1.47, 4.44, 23.33], [-2.96, 5.92, 6.59], [-4.44, 4.44, 6.57], [-4.44, 4.44, 8.68], [-2.96, 5.92, 8.7], [-2.96, 5.92, 10.77], [-4.44, 4.44, 10.79], [-4.44, 4.44, 12.87], [-5.92, 5.92, 12.87], [-2.96, 5.92, 14.97], [-4.44, 4.44, 14.97], [-4.44, 4.44, 17.06], [-2.96, 2.96, 17.06], [-2.96, 5.92, 19.17], [-4.44, 4.44, 19.13], [-4.44, 4.44, 21.26], [-2.96, 5.91, 21.23], [-2.96, 5.91, 23.38], [-4.45, 4.43, 23.33], [2.96, 2.96, 6.59], [1.48, 1.48, 6.57], [1.48, 1.48, 8.68], [2.96, 2.96, 8.7], [2.96, 2.96, 10.77], [1.48, 1.48, 10.79], [1.48, 1.48, 12.87], [-0.0, 2.96, 12.87], [0.0, 0.0, 14.97], [1.48, 1.48, 14.97], [1.48, 1.48, 17.06], [-11.84, 11.84, 17.06], [-14.79, 11.84, 19.16], [-13.31, 13.32, 19.13], [-13.31, 13.32, 21.26], [-14.79, 11.84, 21.22], [-14.79, 11.84, 23.34], [-13.31, 13.31, 23.33], [-0.0, 2.96, 6.59], [-1.48, 1.48, 6.57], [-1.48, 1.48, 8.68], [-0.0, 2.96, 8.7], [-0.0, 2.96, 10.77], [-1.48, 1.48, 10.79], [-1.48, 1.48, 12.87], [-2.96, 2.96, 12.87], [-0.0, 2.96, 14.97], [-1.48, 1.48, 14.97], [-1.48, 1.48, 17.06], [2.96, 2.96, 17.06], [0.0, 2.96, 19.17], [-1.48, 1.48, 19.13], [-1.47, 1.48, 21.26], [0.01, 2.96, 21.22], [0.01, 2.96, 23.38], [-1.46, 1.49, 23.31], [0.62, 0.93, 51.03], [1.19, 3.32, 49.33], [-1.22, 2.76, 47.31], [0.52, 1.02, 45.65], [1.1, 3.4, 43.96], [-11.92, 13.47, 41.95], [0.49, 1.05, 40.26], [1.14, 3.36, 37.3], [-1.23, 2.78, 35.6], [0.53, 1.02, 33.6], [1.12, 3.38, 31.91], [-11.97, 13.46, 30.22], [0.48, 1.1, 28.25], [0.96, 3.44, 26.55], [-10.04, 11.58, 51.03], [-12.42, 11.01, 49.33], [-11.87, 13.41, 47.31], [-10.13, 11.67, 45.65], [-12.51, 11.09, 43.96], [-10.74, 9.32, 41.95], [-10.16, 11.7, 40.26], [-12.47, 11.05, 37.3], [-11.89, 13.43, 35.6], [-10.13, 11.67, 33.6], [-12.5, 11.08, 31.91], [-10.74, 9.36, 30.23], [-10.2, 11.72, 28.25], [-12.54, 11.21, 26.55], [-8.85, 7.44, 51.03], [-8.28, 9.83, 49.33], [-10.69, 9.27, 47.31], [-8.94, 7.53, 45.65], [-8.36, 9.9, 43.96], [-6.6, 8.14, 41.95], [-8.98, 7.56, 40.26], [-8.33, 9.87, 37.3], [-10.7, 9.29, 35.6], [-8.94, 7.52, 33.6], [-8.35, 9.89, 31.91], [-6.63, 8.15, 30.24], [-9.01, 7.59, 28.26], [-8.47, 9.94, 26.56], [-4.71, 6.26, 51.03], [-7.09, 5.68, 49.33], [-6.54, 8.09, 47.31], [-4.8, 6.34, 45.65], [-7.18, 5.76, 43.96], [-2.46, 6.96, 41.95], [-4.83, 6.38, 40.26], [-7.15, 5.73, 37.3], [-6.56, 8.1, 35.6], [-4.8, 6.34, 33.6], [-7.17, 5.75, 31.91], [-2.48, 6.98, 30.23], [-4.84, 6.44, 28.26], [-7.25, 5.85, 26.56], [-0.57, 5.07, 51.03], [-2.95, 4.5, 49.33], [-2.4, 6.9, 47.31], [-0.66, 5.16, 45.65], [-3.04, 4.58, 43.96], [-1.27, 2.81, 41.95], [-0.69, 5.19, 40.26], [-3.0, 4.54, 37.3], [-2.42, 6.92, 35.6], [-0.66, 5.16, 33.6], [-3.03, 4.57, 31.91], [-1.27, 2.86, 30.22], [-0.75, 5.21, 28.25], [-3.1, 4.72, 26.56]], "relaxed_positions_A": [[-11.84, 11.84, 6.59], [-10.36, 13.32, 6.57], [-10.36, 13.32, 8.68], [-11.84, 11.84, 8.7], [-11.84, 11.84, 10.77], [-10.36, 13.32, 10.79], [-10.36, 13.32, 12.87], [0.0, 0.0, 12.87], [-11.84, 11.84, 14.97], [-10.36, 13.32, 14.97], [-10.36, 13.32, 17.06], [-8.88, 11.84, 17.06], [-11.84, 11.84, 19.16], [-10.36, 13.32, 19.16], [-10.36, 13.31, 21.26], [-11.84, 11.84, 21.26], [-11.84, 11.84, 23.36], [-10.36, 13.31, 23.37], [-8.88, 8.88, 6.59], [-7.4, 10.36, 6.57], [-7.4, 10.36, 8.68], [-8.88, 8.88, 8.7], [-8.88, 8.88, 10.77], [-7.4, 10.36, 10.79], [-7.4, 10.36, 12.87], [-8.88, 11.84, 12.87], [-8.88, 8.88, 14.97], [-7.4, 10.36, 14.97], [-7.4, 10.36, 17.06], [-5.92, 8.88, 17.06], [-8.88, 8.88, 19.16], [-7.4, 10.36, 19.16], [-7.4, 10.36, 21.26], [-8.88, 8.88, 21.26], [-8.88, 8.88, 23.35], [-7.39, 10.36, 23.37], [-8.88, 11.84, 6.59], [-10.36, 10.36, 6.57], [-10.36, 10.36, 8.68], [-8.88, 11.84, 8.7], [-8.88, 11.84, 10.77], [-10.36, 10.36, 10.79], [-10.36, 10.36, 12.87], [-11.84, 11.84, 12.87], [-8.88, 11.84, 14.97], [-10.36, 10.36, 14.97], [-10.36, 10.36, 17.06], [-8.88, 8.88, 17.06], [-8.88, 11.84, 19.16], [-10.36, 10.36, 19.16], [-10.36, 10.36, 21.26], [-8.88, 11.84, 21.26], [-8.88, 11.84, 23.35], [-10.36, 10.36, 23.38], [-5.92, 5.92, 6.59], [-4.44, 7.4, 6.57], [-4.44, 7.4, 8.68], [-5.92, 5.92, 8.7], [-5.92, 5.92, 10.77], [-4.44, 7.4, 10.79], [-4.44, 7.4, 12.87], [-5.92, 8.88, 12.87], [-5.92, 5.92, 14.97], [-4.44, 7.4, 14.97], [-4.44, 7.4, 17.06], [-2.96, 5.92, 17.06], [-5.92, 5.92, 19.16], [-4.44, 7.4, 19.16], [-4.44, 7.4, 21.26], [-5.92, 5.92, 21.26], [-5.92, 5.92, 23.35], [-4.44, 7.39, 23.38], [-5.92, 8.88, 6.59], [-7.4, 7.4, 6.57], [-7.4, 7.4, 8.68], [-5.92, 8.88, 8.7], [-5.92, 8.88, 10.77], [-7.4, 7.4, 10.79], [-7.4, 7.4, 12.87], [-8.88, 8.88, 12.87], [-5.92, 8.88, 14.97], [-7.4, 7.4, 14.97], [-7.4, 7.4, 17.06], [-5.92, 5.92, 17.06], [-5.92, 8.88, 19.16], [-7.4, 7.4, 19.16], [-7.4, 7.4, 21.26], [-5.92, 8.88, 21.26], [-5.92, 8.88, 23.35], [-7.4, 7.4, 23.38], [-2.96, 2.96, 6.59], [-1.48, 4.44, 6.57], [-1.48, 4.44, 8.68], [-2.96, 2.96, 8.7], [-2.96, 2.96, 10.77], [-1.48, 4.44, 10.79], [-1.48, 4.44, 12.87], [-2.96, 5.92, 12.87], [-2.96, 2.96, 14.97], [-1.48, 4.44, 14.97], [-1.48, 4.44, 17.06], [0.0, 2.96, 17.06], [-2.96, 2.96, 19.16], [-1.48, 4.44, 19.16], [-1.48, 4.44, 21.26], [-2.96, 2.96, 21.26], [-2.96, 2.96, 23.35], [-1.48, 4.44, 23.38], [-2.96, 5.92, 6.59], [-4.44, 4.44, 6.57], [-4.44, 4.44, 8.68], [-2.96, 5.92, 8.7], [-2.96, 5.92, 10.77], [-4.44, 4.44, 10.79], [-4.44, 4.44, 12.87], [-5.92, 5.92, 12.87], [-2.96, 5.92, 14.97], [-4.44, 4.44, 14.97], [-4.44, 4.44, 17.06], [-2.96, 2.96, 17.06], [-2.96, 5.92, 19.16], [-4.44, 4.44, 19.16], [-4.44, 4.44, 21.26], [-2.96, 5.92, 21.26], [-2.96, 5.92, 23.35], [-4.44, 4.44, 23.38], [2.96, 2.96, 6.59], [1.48, 1.48, 6.57], [1.48, 1.48, 8.68], [2.96, 2.96, 8.7], [2.96, 2.96, 10.77], [1.48, 1.48, 10.79], [1.48, 1.48, 12.87], [0.0, 2.96, 12.87], [0.0, 0.0, 14.97], [1.48, 1.48, 14.97], [1.48, 1.48, 17.06], [-11.84, 11.84, 17.06], [-14.8, 11.84, 19.16], [-13.32, 13.32, 19.16], [-13.32, 13.32, 21.26], [-14.8, 11.84, 21.26], [-14.8, 11.84, 23.35], [-13.32, 13.32, 23.38], [-0.0, 2.96, 6.59], [-1.48, 1.48, 6.57], [-1.48, 1.48, 8.68], [-0.0, 2.96, 8.7], [-0.0, 2.96, 10.77], [-1.48, 1.48, 10.79], [-1.48, 1.48, 12.87], [-2.96, 2.96, 12.87], [0.0, 2.96, 14.97], [-1.48, 1.48, 14.97], [-1.48, 1.48, 17.06], [2.96, 2.96, 17.06], [0.0, 2.96, 19.16], [-1.48, 1.48, 19.16], [-1.48, 1.48, 21.26], [0.0, 2.96, 21.26], [0.0, 2.96, 23.35], [-1.48, 1.49, 23.37], [0.61, 0.93, 51.12], [1.19, 3.32, 49.42], [-1.22, 2.76, 47.4], [0.52, 1.02, 45.74], [1.1, 3.4, 44.05], [-11.93, 13.47, 42.04], [0.49, 1.05, 40.35], [1.14, 3.36, 37.39], [-1.24, 2.78, 35.69], [0.52, 1.02, 33.69], [1.11, 3.38, 32.0], [-11.97, 13.48, 30.32], [0.5, 1.1, 28.32], [1.0, 3.46, 26.61], [-10.04, 11.58, 51.12], [-12.42, 11.01, 49.42], [-11.87, 13.41, 47.4], [-10.13, 11.67, 45.74], [-12.51, 11.09, 44.05], [-10.74, 9.32, 42.04], [-10.16, 11.7, 40.35], [-12.48, 11.05, 37.39], [-11.89, 13.43, 35.69], [-10.13, 11.67, 33.69], [-12.5, 11.08, 32.0], [-10.76, 9.36, 30.32], [-10.21, 11.7, 28.32], [-12.58, 11.18, 26.61], [-8.86, 7.44, 51.12], [-8.28, 9.83, 49.42], [-10.69, 9.27, 47.4], [-8.95, 7.53, 45.74], [-8.37, 9.91, 44.05], [-6.6, 8.14, 42.04], [-8.98, 7.56, 40.35], [-8.33, 9.87, 37.39], [-10.71, 9.29, 35.69], [-8.95, 7.53, 33.69], [-8.36, 9.89, 32.0], [-6.63, 8.16, 30.32], [-8.99, 7.59, 28.32], [-8.45, 9.98, 26.62], [-4.72, 6.26, 51.12], [-7.1, 5.68, 49.42], [-6.55, 8.09, 47.4], [-4.81, 6.34, 45.74], [-7.19, 5.76, 44.05], [-2.46, 6.96, 42.04], [-4.84, 6.38, 40.35], [-7.15, 5.73, 37.39], [-6.56, 8.1, 35.69], [-4.8, 6.34, 33.69], [-7.17, 5.75, 32.0], [-2.49, 6.97, 30.32], [-4.85, 6.4, 28.32], [-7.27, 5.84, 26.62], [-0.57, 5.07, 51.12], [-2.96, 4.5, 49.42], [-2.41, 6.9, 47.4], [-0.66, 5.16, 45.74], [-3.04, 4.58, 44.05], [-1.28, 2.81, 42.04], [-0.69, 5.19, 40.35], [-3.01, 4.54, 37.39], [-2.42, 6.92, 35.69], [-0.66, 5.16, 33.69], [-3.03, 4.57, 32.0], [-1.29, 2.85, 30.31], [-0.74, 5.19, 28.32], [-3.11, 4.68, 26.61]], "largest_force_eV_per_A": 0.043}, "notes_on_the_results": {"warnings": ["Spin–orbit coupling may close or invert GeSb₂Te₄'s gap, so its edges may be out by a few tenths of an eV.", "The comparison with measurements had no search of the whole zone, and took every spin–orbit shift from r²SCAN, so it doesn't test how the edges of GeSb₂Te₄ are found here."]}, "run_times": ["structure search with the learned potential PET-MAD and D3 (232 atoms): 289 s on 16 vCPUs (Intel Xeon).", "r²SCAN+rVV10 potentials and edges of a bulk crystal in our DFT code, 2 runs (2 to 7 atoms): 6 to 18 s each on 16 vCPUs (Intel Xeon).", "HSE06 band edges of a bulk crystal in our DFT code, 2 runs (2 to 7 atoms): 4 to 31 s each on 16 vCPUs (AMD EPYC).", "r²SCAN+rVV10 relaxation of a slab in our DFT code, 3 runs (70 to 232 atoms): 142 to 2,558 s each on 16 vCPUs (AMD EPYC).", "r²SCAN+rVV10 single point of a slab in our DFT code, 3 runs (70 to 232 atoms): 97 to 623 s each on 16 vCPUs (AMD EPYC, Intel Xeon).", "HSE06 band edges of MgO, at listed points and over the zone, in our DFT code (2 atoms): 10 s on 16 vCPUs (Intel Xeon).", "HSE06 band edges of GeSb₂Te₄, at listed points and over the zone, in our DFT code (7 atoms): 35 s on 16 vCPUs (Intel Xeon).", "HSE06 band edges of GeSb₂Te₄ over the zone, without and with spin–orbit coupling, each started from r²SCAN, in our DFT code (7 atoms): 131 s on 16 vCPUs (Intel Xeon)."]}